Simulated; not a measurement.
{"title": "Diffusion of Sb through tetragonal Mo₂N, as an interstitial", "series": ["Guests in tetragonal Mo₂N, between the sites", "Sb in conducting nitrides, between the sites"], "method": "Plane-wave PAW DFT in our DFT code, in a neutral periodic cell of the ideal crystal, of fixed size, at 0 K, with no zero-point energy or spin–orbit coupling. The learned potential PET-OMat-S 1.0 proposed starting structures, and gives none of the values. r²SCAN relaxed them with quicker settings: a 2×2×2 k-mesh, a smearing of 0.2 eV, coarser grids, larger cores for a host's late metals, and plane waves that fade out around 390 eV. r²SCAN's energies are single points at those structures, on a 6×6×6 mesh (interpolated from a coarser one) with that cutoff at 510 eV and a search for lower electronic and magnetic states, and are extrapolated from a smearing of 0.1 eV to none. PBEsol, RPBE and optB86b-vdW gave single points on the coarse mesh, with spin only where r²SCAN has moments and with those structures stretched to each one's own lattice, and take r²SCAN's correction for the mesh.", "search": "The potential found 23 forms and tried 102 paths between them. r²SCAN then made 29 relaxations, screened the saddles that could matter by single points, and made 23 climbing-image elastic bands, from bent starts. No saddle's vibrations were calculated. The search lets the guest push out a host atom that stays near, but adds no other defect to the ideal crystal. This is diffusion through the perfect lattice, while in a real film grain boundaries are often much faster.", "definitions": "The migration barrier is the highest saddle of the lowest path found on which the guest can travel without end, over the defect's lowest form. The highest saddle over the guest's own element is the solution energy plus the barrier. The guest comes from rhombohedral Sb. A relaxation volume is by how much the defect would swell the crystal at a fixed shape (which the bulk modulus also assumes), and directions are on the conventional cell's three axes.", "known_errors": "Interstitials' barriers in compounds haven't been checked against measurements. In tests, a final mesh 1.6 times as dense moved 9 barriers by 0.01 eV on average (0.4% of their size, and 0.03 eV at most), and 21 vacancies' formation energies by 0.03 eV on average (1.4% of their size, and 0.13 eV at most). Cells of twice the size moved 14 barriers by 0.09 eV on average (3.0% of their size, and 0.39 eV at most), and 12 vacancies' formation energies by 0.07 eV on average (2.3% of their size, and 0.29 eV at most). VASP in our DFT code's place moved 7 barriers by 0.01 eV on average (0.3% of their size, and 0.02 eV at most), and 4 vacancies' formation energies by 0.01 eV on average (0.3% of their size, and 0.02 eV at most). The search can miss a lower path or form. Of 53 routes that a test searched again, twice as hard and with other potentials, 4 ended with a saddle or a resting form over 0.1 eV lower, and 2 with one that much higher, by up to 23% of the barrier. ", "doubts": ["Some of these results are doubtful; see the notes after them."], "host": {"name": "tetragonal Mo₂N", "structure": "β-Mo₂N type, which is rock salt with ordered vacancies on half the nitrogen sites", "space_group": "I4_1/amd (141)", "r²SCAN lattice constants, Å": [4.254, 4.254, 7.929], "r²SCAN bulk modulus, GPa": 318, "supercell": "96 sites, at least 11.63 Å from their images", "formation energy, eV per atom": {"r²SCAN": -0.32, "PBEsol": -0.41, "RPBE": -0.14, "optB86b-vdW": -0.39}, "r²SCAN mean Bader charges, e": {"Mo": 0.79, "N": -1.57}}, "values": {"migration barrier, eV": {"r²SCAN": 1.54, "PBEsol": 1.79, "RPBE": 1.57, "optB86b-vdW": 1.71}, "solution energy, eV": {"r²SCAN": 7.39, "PBEsol": 7.22, "RPBE": 6.86, "optB86b-vdW": 7.07}, "highest saddle over the guest's own element, eV": {"r²SCAN": 8.92, "PBEsol": 9.01, "RPBE": 8.43, "optB86b-vdW": 8.78}, "directions": "That barrier is for travel in all three dimensions.", "agreement": "r²SCAN, PBEsol, RPBE and optB86b-vdW put the migration barrier from 1.54 to 1.79 eV, a spread of 16% of r²SCAN's value."}, "rates": {"about": "Each is log₁₀ of a rate in s⁻¹, as ν exp(−E/kT) with that functional's energy. ν is 4.7 THz, the frequency in a sine-shaped well of the limiting hop's r²SCAN height, length and mass. That leaves out the entropy and the number of equivalent hops, which can add two or more decades, and an error of 0.1 eV is 0.75 decades at 400 °C.", "one interstitial's passages over the highest saddle": {"100 °C": {"r²SCAN": -8.1, "PBEsol": -11.5, "RPBE": -8.5, "optB86b-vdW": -10.4}, "400 °C": {"r²SCAN": 1.2, "PBEsol": -0.7, "RPBE": 0.9, "optB86b-vdW": -0.1}, "800 °C": {"r²SCAN": 5.5, "PBEsol": 4.3, "RPBE": 5.3, "optB86b-vdW": 4.7}}}, "the lowest form, in r²SCAN": {"form": "The guest lies off the sites, 1.88 Å from the nearest.", "guest's nearest atoms' distances, Å": {"Mo": [2.44, 2.44, 2.49, 2.49, 2.56, 2.57], "N": [2.84, 2.93, 2.93, 2.99, 2.99, 3.0, 3.01, 3.14]}, "guest's Bader charge, e": -0.28, "guest's Bader volume, Å³": 17.2, "guest's moment, μB": 0.0, "relaxation volume, Å³": 27.8, "atoms around the guest (x y z from it, Å)": "Mo 0.14 -0.40 -2.41; Mo 0.41 -0.13 2.41; Mo -2.49 -0.11 0.00; Mo 0.11 2.49 0.00; Mo 0.12 -2.56 -0.11; Mo 2.56 -0.11 0.11; N -2.00 2.01 0.00; N -1.98 -0.14 -2.16; N 0.15 1.98 2.16; N -2.02 -2.20 0.08; N 2.20 2.02 -0.08; N 0.13 -2.20 2.04; N 2.21 -0.13 -2.04; N 2.22 -2.22 0.00"}, "the highest saddle, in r²SCAN": {"on a hop in which": "an atom of Mo moves 1.37 Å and the guest moves 1.11 Å", "guest's nearest atoms' distances, Å": {"Mo": [2.43, 2.46, 2.55, 2.64, 2.66, 2.79, 3.16], "N": [2.58, 2.71, 2.95, 3.06]}, "guest's Bader charge, e": -0.17, "guest's Bader volume, Å³": 17.6, "guest's moment, μB": 0.0, "relaxation volume, Å³": 31.0, "atoms around the guest (x y z from it, Å)": "Mo 1.46 -0.57 1.86; Mo -2.35 -0.07 -0.72; Mo 0.18 2.38 -0.91; N 0.18 2.25 1.24; Mo 0.19 -2.50 -0.82; Mo 2.53 -0.09 -0.79; N 0.29 -2.35 1.32; Mo 0.13 -0.02 -2.79; N -1.97 2.07 -0.74; N -1.96 -2.21 -0.81; Mo -1.92 2.11 1.35; N 2.30 2.07 -0.77; Mo -1.91 -2.31 1.26; N 2.28 -2.22 -0.95; N 0.11 -0.09 3.39; Mo 2.30 2.14 1.33; N -1.97 -0.05 -2.79; Mo -1.88 -0.07 2.95"}, "path": {"about": "Energies here are r²SCAN's with the quicker settings, over form A, which is the lowest with the final ones. These hops can be repeated without end, and each round advances the guest by 1.98 Å along [0 0 1] on average.", "forms": {"A": {"energy, eV": 0.0, "form": "The guest lies off the sites, 1.88 Å from the nearest."}, "B": {"energy, eV": 1.2, "form": "The guest lies off the sites, 0.89 Å from the nearest. Empty or shared site: Mo (0.9 Å from the guest). An atom of Mo (2.4 Å from the guest) lies off the sites, 2.17 Å from an atom of N."}}, "hops": [{"from": "A", "to": "B", "in which": "the guest moves 1.85 Å and an atom of Mo moves 1.28 Å", "top, eV": 1.29}, {"from": "B", "to": "A", "in which": "an atom of Mo moves 1.37 Å and the guest moves 1.11 Å", "top, eV": 1.5}]}, "notes_on_the_results": {"doubts": ["With the quicker settings the perfect supercell distorts by itself, and gains 0.18 eV. Its defects may distort it differently, so their energies are uncertain by about that much.", "In r²SCAN this ideal crystal would gain by forming vacancies at any chemical potentials, so a real one probably differs from it, and nothing is given for an equilibrium."]}, "run_times": ["r²SCAN relaxation of the perfect supercell, in our DFT code (96 atoms): 57 s on 16 vCPUs (AMD EPYC).", "r²SCAN single points at the full cutoff, on the fine mesh with a search for lower electronic states, and on the coarse mesh, in our DFT code (96 atoms): 766 s on 16 vCPUs (AMD EPYC).", "single points in PBEsol, RPBE, optB86b-vdW, in our DFT code (96 atoms): 130 s on 8 vCPUs (AMD EPYC).", "relaxations of a reference crystal or molecule in each functional, in our DFT code, 8 runs (1 to 6 atoms): 6 to 93 s each on 8 vCPUs (AMD EPYC).", "a search for forms and paths with the learned potential PET-OMat-S 1.0, which only proposes structures (97 atoms): 923 s on 8 vCPUs (Intel Xeon).", "a stretch of the search for the lowest path, which is many r²SCAN relaxations and elastic bands, in our DFT code (97 atoms): 578 s on one H100.", "r²SCAN single points at the full cutoff, on the fine mesh with a search for lower electronic states, and on the coarse mesh, in our DFT code, 3 runs (97 atoms): 36 to 42 s each on one H100.", "single points in PBEsol, RPBE, optB86b-vdW, in our DFT code (97 atoms): 24 s on one H100."]}